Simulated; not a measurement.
{"material": "Fd-3m La₂Hf₂O₇(110) on P-4m2 Si₃Ge(112) [diamond structure (110)]", "family": "junctions of semiconductors and insulators", "design": {"substrate": "Si3Ge", "film": "La2Hf2O7", "fit": 1}, "method": "One abrupt interface between two stoichiometric slabs in vacuum, at 0 K, with the film strained to the substrate. Indices are on the axes of each space group's standard setting. Each crystal was relaxed beforehand in r²SCAN+rVV10 in VASP. The learned potential PET-MAD ranked its faces and endings, and with D3 chose the arrangement, and but for magnetic metals and some other magnets set the film's thinning and inner displacements and each slab's far face, which DFT holds as they are. r²SCAN+rVV10 in our DFT code (PAW, 480 eV, dipole correction) relaxed up to 6 Å on each side of the interface, and the same atoms of each slab alone, for up to three pairs of endings. The values are those of the pair with the highest work of separation less the cost of its two cuts, which is the potential's less what the bare slabs gain in DFT. Band edges are those of the unstrained bulk crystals in HSE06, plus any spin–orbit shift from r²SCAN in VASP, lined up by the atoms' potentials in each slab's middle, and followed to the interface along any field there.", "check_against_measurements": {"summary": "The valence offsets were compared with published measurements on 103 pairs, whatever face was measured, and the conduction offsets on 40, many of them derived from measured gaps. They were 0.91 and 0.93 eV off (root mean square). Half of the valence offsets were within 0.38 eV, but 19 missed by over 1 eV, and the worst by 3.9 eV. Sorted afterwards, those with a face that is said to be made neutral by a partly filled plane, or with a warning of a field, did no better than predicting no change, and those with a gap of over 6 eV were about 1.2 eV off. The work and the dipole are unchecked. About a fifth of the library was added after this comparison: most of its magnets, ordered alloys and semimetals, every crystal of over 24 atoms, and those with Pr, Nd or a noble gas.", "properties": {"valence offset": {"bar": "missed, with a mean error in a change of 0.92 eV, against a bar of 0.35 and 1.76 for predicting no change", "least_change_taken_as_resolved": "0.95 eV"}, "conduction offset": {"bar": "missed, with a mean error in a change of 0.70 eV, against a bar of 0.35 and 1.42 for predicting no change", "least_change_taken_as_resolved": "0.95 eV"}}}, "known_limit": "Our DFT code often warns that a k-mesh, which is shifted off Γ, lacks the crystal's symmetry. For 107 bulk crystals with that warning, the HSE06 gaps were within 0.1 eV of VASP's. Its effect on the slabs is untested.", "warnings": ["Si₃Ge is a small ordered cell, which stands for a crystal whose mixed atoms are usually disordered. Its gap and band edges may differ from a random one's by a few tenths of an eV.", "Nothing tests how far the two crystals would react in time, or whether this interface could be grown. Other faces, endings or oxygen contents can give very different values."], "caution": "Some of these results are doubtful; see the notes after them.", "substrate": {"formula": "Si3Ge", "space_group": "P-4m2", "lattice_lengths_A": [3.868, 3.868, 5.496], "face": "(112)", "cells_in_the_ending": 1, "outer_planes_before_relaxing": "Si₃Ge, Si₃Ge at 2.0 Å", "on_the_relaxed_bare_face": "each element's outermost atom lies at a depth of 0.0 Å for Ge and 0.3 Å for Si", "hse06_gap_eV": 0.82, "r2scan_rvv10_gap_without_spin_orbit_coupling_eV": 0.47, "spin_orbit_coupling_included": true, "bare_ionisation_energy_eV": 5.23, "bare_electron_affinity_eV": 4.41}, "film": {"formula": "La2Hf2O7", "space_group": "Fd-3m", "lattice_lengths_A": [10.736, 10.736, 10.736], "face": "(110)", "cells_in_the_ending": 1, "outer_planes_before_relaxing": "O₂, LaHf at 0.3 Å, O₂ at 0.7 Å, La₂Hf₂O₆ at 2.2 Å (the cut goes through a plane of O₄, and leaves it partly filled, with O₂)", "on_the_relaxed_bare_face": "each element's outermost atom lies at a depth of 0.0 Å for O, 0.2 Å for La and 0.3 Å for Hf", "note": "The lattice lengths are the unstrained crystal's, and the bare levels the strained film's.", "hse06_gap_eV": 5.9, "r2scan_rvv10_gap_without_spin_orbit_coupling_eV": 4.76, "spin_orbit_coupling_included": true, "bare_ionisation_energy_eV": 6.74, "bare_electron_affinity_eV": 0.83}, "fit": "1 cell of La₂Hf₂O₇(110) on 2 of Si₃Ge(112), with [1-10] along [11-1], in 84.8 Å² and 214 atoms; the film is strained by +2.1% and +1.9% in the plane and −1.3% along its normal", "values": {"valence_offset_eV": -3.48, "conduction_offset_eV": 1.6, "work_of_separation_J_per_m2": 1.34, "shortest_distance_across_A": 1.72, "interface_dipole_eV": -1.97, "alignment": "straddling (type I), with the lower conduction edge in Si₃Ge and the higher valence edge in Si₃Ge"}, "standard_errors": {}, "definitions": {"valence_offset_eV": "The film's valence edge less the substrate's.", "conduction_offset_eV": "The film's conduction edge less the substrate's.", "work_of_separation_J_per_m2": "The energy to part the interface into two relaxed slabs, with the film still strained.", "shortest_distance_across_A": "The shortest distance between an atom of the substrate and one of the film.", "interface_dipole_eV": "How far joining raises the film's levels against the substrate's, from where a common vacuum level puts them."}, "search": ["the learned potential PET-MAD, with D3's dispersion, relaxed 32 placings, and has a work of separation of 1.28 J/m² for this one", "Si₃Ge ends, before relaxing and in one cell of its face, in Si₃Ge, Si₃Ge at 2.0 Å", "La₂Hf₂O₇ ends, before relaxing and in one cell of its face, in O₂, LaHf at 0.3 Å, O₂ at 0.7 Å, La₂Hf₂O₆ at 2.2 Å (the cut goes through a plane of O₄, and leaves it partly filled, with O₂)", "Si₃Ge's indices are on its ordered cell's axes, and its (112) is the (110) face of its parent diamond structure", "the far face of Si₃Ge, away from the interface, is capped with hydrogen, which the count of atoms includes"], "other_endings": [], "bonding": "shortest distance across 1.72 Å (O–Si, the film's atom first); contacts within 1.17 times their covalent radii and 0.7 Å of both atoms' shortest: O–Si 3.5 per nm² at 1.72–1.76 Å, La–Ge 4.7 per nm² at 3.29–3.79 Å, Hf–Si 1.2 per nm² at 3.30 Å, La–Si 2.4 per nm² at 3.43–3.53 Å", "structure": {"cell_A": [[0.0, 7.754, 0.0], [-10.941, 0.0, 0.0], [0.0, 0.0, 56.0]], "symbols": "Si Ge Si Si Si Ge Si Si Si Ge Si Si Si Ge Si Si Si Ge Si Si Si Ge Si Si Si Ge Si Si Si Ge Si Si Si Ge Si Si Si Ge Si Si Si Ge Si Si Si Ge Si Si H H H H Si Ge Si Si Si Ge Si Si Si Ge Si Si Si Ge Si Si Si Ge Si Si Si Ge Si Si Si Ge Si Si Si Ge Si Si Si Ge Si Si Si Ge Si Si Si Ge Si Si Si Ge Si Si H H H H O O La Hf O O La La Hf Hf O O O O O O O O O O La La Hf Hf O O O O La La Hf Hf O O O O O O O O O O La La Hf Hf O O O O La La Hf Hf O O O O O O O O O O La La Hf Hf O O O O La La Hf Hf O O O O O O O O O O La La Hf Hf O O O O La La Hf Hf O O O O O O O O La Hf O O", "substrate_atoms": 104, "positions_from_the_learned_potential_A": [[-4.06, 3.8, 7.81], [-2.75, 5.78, 7.82], [-2.75, 1.87, 7.84], [-4.12, 7.72, 7.84], [-1.36, 1.85, 9.73], [-5.46, 3.82, 9.73], [-5.47, 7.69, 9.75], [-1.37, 5.77, 9.76], [-4.1, 7.66, 11.66], [-2.74, 1.87, 11.68], [-2.73, 5.75, 11.68], [-4.1, 3.84, 11.7], [-1.37, 5.72, 13.59], [-5.47, 7.68, 13.61], [-5.47, 3.8, 13.61], [-1.37, 1.89, 13.63], [-4.1, 3.79, 15.53], [-2.74, 5.75, 15.55], [-2.74, 1.88, 15.55], [-4.1, 7.71, 15.57], [-1.37, 1.86, 17.47], [-5.47, 3.82, 17.49], [-5.47, 7.7, 17.49], [-1.37, 5.78, 17.51], [-4.1, 7.69, 19.41], [-2.74, 1.89, 19.43], [-2.74, 5.77, 19.43], [-4.1, 3.85, 19.45], [-1.37, 5.76, 21.35], [-5.47, 7.72, 21.37], [-5.47, 3.84, 21.37], [-1.37, 1.92, 21.39], [-4.1, 3.83, 23.29], [-2.74, 5.79, 23.31], [-2.74, 1.91, 23.31], [-4.1, 7.75, 23.33], [-1.39, 1.9, 25.22], [-5.47, 3.82, 25.28], [-5.47, 7.71, 25.22], [-1.35, 5.82, 25.25], [-4.12, 7.71, 27.13], [-2.75, 1.91, 27.19], [-2.76, 5.78, 27.12], [-4.15, 3.9, 27.3], [-1.19, 5.57, 28.87], [-5.99, 0.06, 28.66], [-5.73, 4.12, 29.15], [-0.98, 1.77, 28.86], [-4.94, 3.8, 6.6], [-1.85, 5.8, 6.58], [-1.89, 1.84, 6.61], [-4.99, 7.72, 6.62], [-9.53, 3.8, 7.81], [-8.22, 5.78, 7.82], [-8.22, 1.87, 7.84], [-9.59, 7.72, 7.84], [-6.83, 1.85, 9.73], [-10.94, 3.82, 9.73], [-0.0, 7.69, 9.75], [-6.84, 5.77, 9.76], [-9.57, 7.66, 11.66], [-8.21, 1.87, 11.68], [-8.2, 5.75, 11.68], [-9.57, 3.84, 11.7], [-6.84, 5.72, 13.59], [0.0, 7.68, 13.61], [0.0, 3.8, 13.61], [-6.84, 1.89, 13.63], [-9.57, 3.79, 15.53], [-8.21, 5.75, 15.55], [-8.21, 1.88, 15.55], [-9.57, 7.71, 15.57], [-6.84, 1.86, 17.47], [0.0, 3.82, 17.49], [0.0, 7.7, 17.49], [-6.84, 5.78, 17.51], [-9.57, 7.69, 19.41], [-8.21, 1.89, 19.43], [-8.21, 5.77, 19.43], [-9.57, 3.85, 19.45], [-6.84, 5.76, 21.35], [0.0, 7.72, 21.37], [0.0, 3.84, 21.37], [-6.84, 1.92, 21.39], [-9.57, 3.83, 23.29], [-8.21, 5.79, 23.31], [-8.21, 1.91, 23.31], [-9.57, 7.75, 23.33], [-6.85, 1.86, 25.26], [-10.94, 3.84, 25.24], [-10.94, 7.75, 25.25], [-6.83, 5.79, 25.27], [-9.57, 7.67, 27.18], [-8.15, 1.86, 27.29], [-8.21, 5.77, 27.17], [-9.51, 3.84, 27.15], [-7.23, 5.89, 29.3], [-10.7, 7.52, 29.26], [-10.68, 3.76, 29.12], [-6.99, 2.06, 29.45], [-10.41, 3.8, 6.6], [-7.32, 5.8, 6.58], [-7.36, 1.84, 6.61], [-10.46, 7.72, 6.62], [-1.89, 1.67, 49.41], [-1.77, 5.03, 49.42], [-3.29, 7.51, 49.2], [-2.96, 3.45, 49.08], [-4.49, 4.86, 48.85], [-4.5, 1.88, 48.87], [-0.4, 5.37, 47.48], [-0.36, 1.45, 47.41], [-5.66, 5.28, 47.27], [-5.69, 1.57, 47.25], [-1.97, 7.31, 47.41], [-10.14, 3.42, 47.31], [-6.54, 3.43, 47.25], [-5.11, 7.3, 47.52], [-2.27, 3.4, 47.28], [-9.82, 7.3, 47.37], [-4.43, 5.04, 45.77], [-7.26, 5.75, 46.01], [-7.27, 1.09, 46.0], [-4.44, 1.81, 45.76], [-8.58, 3.45, 45.69], [-2.99, 7.29, 45.4], [-3.03, 3.42, 45.4], [-8.68, 7.29, 45.64], [-1.78, 1.82, 45.13], [-9.96, 1.12, 45.14], [-9.94, 5.71, 45.12], [-1.78, 5.02, 45.14], [-5.86, 1.48, 43.62], [-5.86, 5.36, 43.62], [-0.39, 1.48, 43.62], [-0.39, 5.36, 43.62], [-7.21, 3.42, 43.62], [-4.51, 7.3, 43.62], [-1.25, 7.3, 43.62], [-10.47, 3.42, 43.63], [-7.71, 7.29, 43.62], [-4.01, 3.41, 43.62], [-9.96, 1.12, 42.09], [-1.76, 1.84, 42.09], [-1.76, 5.0, 42.09], [-9.96, 5.71, 42.09], [-3.12, 7.3, 41.75], [-8.59, 3.42, 41.75], [-8.59, 7.3, 41.75], [-3.13, 3.42, 41.75], [-7.24, 5.71, 41.41], [-4.48, 5.0, 41.41], [-4.49, 1.84, 41.41], [-7.23, 1.12, 41.41], [-0.39, 5.36, 39.88], [-0.39, 1.48, 39.88], [-5.86, 5.36, 39.88], [-5.86, 1.48, 39.88], [-1.74, 7.29, 39.88], [-9.98, 3.42, 39.88], [-6.72, 3.42, 39.88], [-5.0, 7.3, 39.88], [-2.24, 3.42, 39.88], [-9.48, 7.29, 39.88], [-4.48, 5.0, 38.34], [-7.24, 5.72, 38.34], [-7.23, 1.12, 38.34], [-4.49, 1.84, 38.34], [-8.59, 3.42, 38.0], [-3.12, 7.3, 38.0], [-3.12, 3.42, 38.0], [-8.6, 7.3, 38.0], [-1.76, 1.83, 37.66], [-9.95, 1.12, 37.67], [-9.96, 5.72, 37.66], [-1.76, 5.0, 37.67], [-5.94, 1.41, 36.17], [-5.88, 5.34, 36.21], [-0.36, 1.5, 36.15], [-0.36, 5.34, 36.14], [-7.2, 3.4, 36.12], [-4.52, 7.26, 36.12], [-1.24, 7.3, 36.11], [-10.5, 3.42, 36.19], [-7.7, 7.28, 36.11], [-4.0, 3.48, 36.11], [-9.91, 1.14, 34.65], [-1.75, 1.86, 34.58], [-1.78, 5.01, 34.63], [-9.91, 5.67, 34.66], [-2.97, 7.31, 34.33], [-8.58, 3.43, 34.14], [-8.67, 7.29, 34.19], [-3.06, 3.42, 34.33], [-7.26, 5.75, 33.77], [-4.45, 5.02, 33.82], [-4.47, 1.77, 33.99], [-7.25, 1.05, 33.83], [-0.27, 5.42, 32.29], [-0.2, 1.39, 32.33], [-5.84, 5.3, 32.46], [-5.78, 1.53, 32.51], [-1.88, 7.35, 32.32], [-10.17, 3.42, 32.61], [-6.56, 3.4, 32.57], [-5.11, 7.26, 32.15], [-2.28, 3.58, 32.39], [-9.77, 7.27, 32.49], [-4.83, 4.57, 30.59], [-4.32, 1.93, 31.12], [-3.35, 7.53, 30.51], [-3.07, 3.42, 30.67], [-1.89, 1.77, 30.31], [-2.17, 5.34, 30.26]], "relaxed_positions_A": [[-4.06, 3.8, 7.81], [-2.75, 5.78, 7.82], [-2.75, 1.87, 7.84], [-4.12, 7.72, 7.84], [-1.36, 1.85, 9.73], [-5.46, 3.82, 9.73], [-5.47, 7.69, 9.75], [-1.37, 5.77, 9.76], [-4.1, 7.66, 11.66], [-2.74, 1.87, 11.68], [-2.73, 5.75, 11.68], [-4.1, 3.84, 11.7], [-1.37, 5.72, 13.59], [-5.47, 7.68, 13.61], [-5.47, 3.8, 13.61], [-1.37, 1.89, 13.63], [-4.1, 3.79, 15.53], [-2.74, 5.75, 15.55], [-2.74, 1.88, 15.55], [-4.1, 7.71, 15.57], [-1.37, 1.86, 17.47], [-5.47, 3.82, 17.49], [-5.47, 7.7, 17.49], [-1.37, 5.78, 17.51], [-4.1, 7.69, 19.41], [-2.74, 1.89, 19.43], [-2.74, 5.77, 19.43], [-4.1, 3.85, 19.45], [-1.37, 5.76, 21.35], [-5.47, 7.72, 21.37], [-5.47, 3.84, 21.37], [-1.37, 1.92, 21.39], [-4.1, 3.83, 23.29], [-2.74, 5.79, 23.31], [-2.74, 1.91, 23.31], [-4.1, 7.75, 23.33], [-1.39, 1.91, 25.22], [-5.47, 3.82, 25.28], [-5.49, 7.72, 25.21], [-1.35, 5.82, 25.24], [-4.13, 7.74, 27.15], [-2.74, 1.95, 27.21], [-2.76, 5.8, 27.13], [-4.16, 3.92, 27.31], [-1.19, 5.58, 28.87], [-6.04, 0.15, 28.64], [-5.72, 4.18, 29.14], [-0.99, 1.78, 28.85], [-4.94, 3.8, 6.6], [-1.85, 5.8, 6.58], [-1.89, 1.84, 6.61], [-4.99, 7.72, 6.62], [-9.53, 3.8, 7.81], [-8.22, 5.78, 7.82], [-8.22, 1.87, 7.84], [-9.59, 7.72, 7.84], [-6.83, 1.85, 9.73], [-10.94, 3.82, 9.73], [-0.0, 7.69, 9.75], [-6.84, 5.77, 9.76], [-9.57, 7.66, 11.66], [-8.21, 1.87, 11.68], [-8.2, 5.75, 11.68], [-9.57, 3.84, 11.7], [-6.84, 5.72, 13.59], [0.0, 7.68, 13.61], [0.0, 3.8, 13.61], [-6.84, 1.89, 13.63], [-9.57, 3.79, 15.53], [-8.21, 5.75, 15.55], [-8.21, 1.88, 15.55], [-9.57, 7.71, 15.57], [-6.84, 1.86, 17.47], [0.0, 3.82, 17.49], [0.0, 7.7, 17.49], [-6.84, 5.78, 17.51], [-9.57, 7.69, 19.41], [-8.21, 1.89, 19.43], [-8.21, 5.77, 19.43], [-9.57, 3.85, 19.45], [-6.84, 5.76, 21.35], [0.0, 7.72, 21.37], [0.0, 3.84, 21.37], [-6.84, 1.92, 21.39], [-9.57, 3.83, 23.29], [-8.21, 5.79, 23.31], [-8.21, 1.91, 23.31], [-9.57, 7.75, 23.33], [-6.86, 1.88, 25.26], [-10.92, 3.84, 25.26], [-10.95, 7.75, 25.25], [-6.83, 5.79, 25.27], [-9.61, 7.65, 27.17], [-8.19, 1.84, 27.27], [-8.21, 5.79, 27.17], [-9.51, 3.85, 27.19], [-7.24, 5.95, 29.33], [-10.7, 7.53, 29.28], [-10.67, 3.77, 29.18], [-7.0, 2.13, 29.47], [-10.41, 3.8, 6.6], [-7.32, 5.8, 6.58], [-7.36, 1.84, 6.61], [-10.46, 7.72, 6.62], [-1.89, 1.68, 49.38], [-1.77, 5.05, 49.4], [-3.29, 7.52, 49.17], [-2.96, 3.46, 49.06], [-4.49, 4.87, 48.83], [-4.5, 1.89, 48.84], [-0.4, 5.39, 47.46], [-0.36, 1.46, 47.38], [-5.66, 5.29, 47.25], [-5.69, 1.58, 47.23], [-1.96, 7.33, 47.39], [-10.14, 3.43, 47.29], [-6.54, 3.44, 47.23], [-5.11, 7.31, 47.5], [-2.27, 3.42, 47.26], [-9.82, 7.31, 47.35], [-4.43, 5.05, 45.74], [-7.26, 5.76, 45.99], [-7.27, 1.1, 45.98], [-4.44, 1.82, 45.74], [-8.58, 3.46, 45.66], [-2.99, 7.3, 45.38], [-3.03, 3.43, 45.38], [-8.68, 7.3, 45.61], [-1.78, 1.83, 45.11], [-9.96, 1.13, 45.12], [-9.94, 5.72, 45.1], [-1.78, 5.03, 45.12], [-5.86, 1.49, 43.6], [-5.86, 5.37, 43.6], [-0.39, 1.49, 43.6], [-0.39, 5.37, 43.6], [-7.2, 3.43, 43.6], [-4.51, 7.31, 43.6], [-1.25, 7.31, 43.6], [-10.47, 3.43, 43.61], [-7.71, 7.31, 43.6], [-4.01, 3.43, 43.6], [-9.95, 1.14, 42.07], [-1.76, 1.85, 42.07], [-1.76, 5.01, 42.07], [-9.96, 5.73, 42.07], [-3.12, 7.31, 41.73], [-8.59, 3.43, 41.73], [-8.59, 7.31, 41.73], [-3.12, 3.43, 41.73], [-7.23, 5.72, 41.39], [-4.48, 5.01, 41.39], [-4.49, 1.85, 41.39], [-7.23, 1.13, 41.39], [-0.39, 5.37, 39.85], [-0.39, 1.49, 39.86], [-5.86, 5.37, 39.86], [-5.86, 1.49, 39.85], [-1.73, 7.31, 39.85], [-9.98, 3.43, 39.85], [-6.72, 3.43, 39.85], [-5.0, 7.31, 39.86], [-2.24, 3.43, 39.86], [-9.48, 7.3, 39.85], [-4.48, 5.01, 38.32], [-7.23, 5.73, 38.32], [-7.23, 1.13, 38.32], [-4.49, 1.85, 38.32], [-8.59, 3.43, 37.98], [-3.12, 7.31, 37.98], [-3.12, 3.43, 37.98], [-8.59, 7.31, 37.98], [-1.76, 1.85, 37.64], [-9.95, 1.13, 37.64], [-9.96, 5.73, 37.64], [-1.76, 5.01, 37.64], [-5.92, 1.44, 36.13], [-5.89, 5.38, 36.15], [-0.36, 1.51, 36.11], [-0.35, 5.35, 36.11], [-7.2, 3.43, 36.11], [-4.52, 7.29, 36.11], [-1.24, 7.31, 36.09], [-10.51, 3.43, 36.18], [-7.69, 7.29, 36.09], [-4.0, 3.47, 36.09], [-9.89, 1.16, 34.64], [-1.74, 1.87, 34.56], [-1.77, 5.01, 34.59], [-9.89, 5.69, 34.65], [-2.98, 7.31, 34.28], [-8.56, 3.43, 34.1], [-8.66, 7.3, 34.17], [-3.05, 3.44, 34.3], [-7.24, 5.76, 33.76], [-4.46, 5.04, 33.83], [-4.46, 1.79, 33.95], [-7.23, 1.07, 33.81], [-0.27, 5.44, 32.25], [-0.21, 1.42, 32.3], [-5.83, 5.31, 32.44], [-5.77, 1.53, 32.48], [-1.88, 7.36, 32.3], [-10.21, 3.45, 32.64], [-6.54, 3.41, 32.56], [-5.07, 7.27, 32.16], [-2.32, 3.57, 32.35], [-9.77, 7.29, 32.48], [-4.82, 4.6, 30.59], [-4.35, 1.94, 31.05], [-3.34, 7.52, 30.48], [-3.06, 3.42, 30.61], [-1.9, 1.75, 30.32], [-2.17, 5.34, 30.26]], "largest_force_eV_per_A": 0.045}, "notes_on_the_results": {"warnings": ["Alone, the slab of Si₃Ge has states deep in its gap, as a face that isn't fully reconstructed does. Its bare levels, the dipole and the work may therefore be far from a real surface's, and so may the line-up where the crystals hardly bond.", "La₂Hf₂O₇'s bare levels, and so the dipole, are those of its partly filled plane, and may be far from a real surface's. So may the line-up, where the crystals hardly bond."]}, "run_times": ["structure search with the learned potential PET-MAD and D3 (214 atoms): 582 s on 16 vCPUs (AMD EPYC).", "r²SCAN+rVV10 potentials and edges of a bulk crystal in our DFT code, 2 runs (4 to 22 atoms): 4 to 9 s each on 16 vCPUs (AMD EPYC).", "HSE06 band edges of a bulk crystal in our DFT code (4 atoms): 7 s on 16 vCPUs (AMD EPYC).", "HSE06 band edges of a bulk crystal in our DFT code (22 atoms): 20 s on 60 vCPUs (AMD EPYC).", "r²SCAN+rVV10 relaxation of a slab in our DFT code, 3 runs (104 to 214 atoms): 83 to 612 s each on 16 vCPUs (AMD EPYC, Intel Xeon).", "r²SCAN+rVV10 single point of a slab in our DFT code, 3 runs (104 to 214 atoms): 43 to 355 s each on 16 vCPUs (AMD EPYC, Intel Xeon)."]}